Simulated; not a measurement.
{"property": "how strain changes a point defect's energies", "host": "In0.5Ga0.5As ordered in (001) planes", "formula": "InGaAs2", "defect": "Ga on a site of As", "symbol": "Ga_As", "method": "Plane-wave PAW DFT, in a supercell of 256 sites with one k-point away from Γ, Gaussian smearing of 0.01 eV and no symmetry, at 0 K and without vibrations, dispersion or spin–orbit coupling. Each charge starts from its own lowest site, structure and spin, which a search of many sites, rebonded shapes and random moves had found in r²SCAN and HSE06, without strain. HSE06 relaxed the atoms to 0.005 eV/Å without strain, and to 0.01 at each strain of the series. DD-r²SCAN and r²SCAN each moved the atoms again, without strain. Each method has its own lattice and elastic constants, and its cutoff's middle is 390 eV in HSE06, 450 eV in DD-r²SCAN and 450 eV in r²SCAN. DD-r²SCAN is a dielectric-dependent global hybrid on r²SCAN, whose 8.0% of exact exchange is the inverse of r²SCAN's optical permittivity. Each relaxed cell was searched for lower electronic states, with an open shell's net spin held. A strained one starts from the unstrained structure and magnetic order, so another form may come lower under strain. Dipoles come from the stress less the perfect supercell's, averaged over the defect's own symmetry. Charged formation energies have Kumagai and Oba's correction, with r²SCAN's static permittivity and its slope in the strain. Their dipoles take the band edge's own slope, in place of the program's estimated offset.", "known_error": "Against measurements, and as a share of their mean size, HSE06 missed the volumes of 12 dopants in Si, Ge, GaAs and diamond by 20% on average, the pressure shifts of 16 levels in Si, Ge, GaAs and InP by 19%, and the traceless dipoles of 6 defects in Si and diamond by 26%, with every clear sign right. Most of those levels' shifts are largely the band's own. No other host was checked, and so no oxide or nitride.", "definitions": "Strain and stress are positive in tension. The conventional cell's a lies along x and its b in the plane of x and y, and tensors are listed as xx, yy, zz, yz, xz and xy. The elastic dipole is minus the formation energy's slope in the strain, with the atoms' chemical potentials fixed. The relaxation volume is that energy's slope in the pressure, where 1 Å³ is 6.24 meV/GPa. It's the crystal's change of volume at a fixed number of sites. An atom's listed neighbours are only its nearest, and may leave out bonds that are over about a tenth longer. This ordered cell's [1 0 0] is zinc blende's [1 1 0]. A charged defect's values depend on where its electrons go, and have the Fermi level tied to the valence band's top unless they name the conduction band. Where a strain splits either edge, dipoles and slopes take its mean, while the series takes the highest valence state and the lowest conduction one. Under biaxial strain the crystal is a film on the named plane with a free face, and under uniaxial stress a bar along the named direction with free sides, both by linear elasticity. Slopes are for the printed orientation under each equivalent plane or direction. The series takes at each sign the one that lowers the energy most, as if the defect could turn. Each charge is oriented and turned by itself, so the difference of two charges' printed slopes needn't be a level's. The values hold only for the printed form and its copies under the host's symmetry. Any form on an unlike site or along an unlike bond wasn't strained, though it can lie close in energy and have slopes of the other sign.", "notes": [], "host_crystal": {"space_group": "P-4m2", "a_b_c_Å": {"HSE06": [4.16, 4.16, 5.926], "DD-r²SCAN": [4.144, 4.144, 5.91], "r²SCAN": [4.153, 4.153, 5.922]}, "volume_per_atom_Å3": {"HSE06": 25.64, "DD-r²SCAN": 25.38, "r²SCAN": 25.54}, "bulk_modulus_GPa": {"HSE06": 64, "DD-r²SCAN": 66, "r²SCAN": 64}, "elastic_constants_in_HSE06_GPa": {"C11": 119, "C12": 24, "C13": 47, "C33": 100, "C44": 47, "C66": 25}, "band_gap_eV": {"HSE06": 0.61, "DD-r²SCAN": 0.67, "r²SCAN": 0.3}, "gap_under_pressure_meV_per_GPa": {"HSE06": 103.9, "DD-r²SCAN": 99.5, "r²SCAN": 96.0}, "dipole_to_add_per_unit_charge_for_the_conduction_band_in_HSE06_eV": [5.9, 5.9, 8.3, 0.0, 0.0, 0.0]}, "states": [{"charge": 0, "net_spin_μB": 0, "structure_in_HSE06": {"point_group_within_0.04_Å": "mm2", "in_words": "One Ga has 2 Ga at 2.42 Å and 2 In at 2.78 to 2.79 Å, and lies 0.33 Å from a site of As, which in the perfect crystal has 4 neighbours at a mean 2.56 Å. The host's other largest moves are In by 0.35 Å and In by 0.34 Å.", "nearest_atoms_Å": ["Ga 0.00 0.00 0.00", "Ga 0.00 -2.16 -1.09", "Ga 0.00 2.16 -1.09", "In -1.80 0.00 2.12", "In 1.80 0.00 2.12"]}, "Bader_charges_and_volumes_in_HSE06": "Ga -0.06 e and 25.1 Å³; the perfect host's As -0.83 e and 31.3 Å³; the perfect host's Ga +0.83 e and 17.1 Å³; the perfect host's In +0.84 e and 22.9 Å³", "elastic_dipole_eV": {"HSE06": [-9.8, 6.8, 5.5, 0.0, 0.0, 0.0], "DD-r²SCAN": [-9.9, 6.6, 5.2, 0.0, 0.0, 0.0], "r²SCAN": [-9.5, 6.3, 4.9, 0.0, 0.0, 0.0]}, "relaxation_volume_Å3": {"HSE06": 1.8, "DD-r²SCAN": 1.2, "r²SCAN": 1.2}, "slopes_of_the_formation_energy": {"meV_per_%_of_biaxial_strain": {"(0 0 1)": {"HSE06": 82, "DD-r²SCAN": 83, "r²SCAN": 78}}, "meV_per_%_of_strain_under_uniaxial_stress": {"[1 0 0]": {"HSE06": 125, "DD-r²SCAN": 125, "r²SCAN": 119}, "[0 1 0]": {"HSE06": -45, "DD-r²SCAN": -43, "r²SCAN": -42}}}}, {"charge": -1, "net_spin_μB": 1, "structure_in_HSE06": {"point_group_within_0.04_Å": "mm2", "in_words": "One Ga has 2 Ga at 2.41 Å and 2 In at 2.64 Å, and lies 0.15 Å from a site of As, which in the perfect crystal has 4 neighbours at a mean 2.56 Å. The largest moments, in μB, are 0.23 on Ga, 0.14 on In and 0.14 on In.", "nearest_atoms_Å": ["Ga 0.00 0.00 0.00", "Ga 0.00 2.08 -1.21", "Ga 0.00 -2.08 -1.21", "In -1.91 0.00 1.82", "In 1.91 0.00 1.82"]}, "Bader_charges_and_volumes_in_HSE06": "Ga -0.09 e and 24.2 Å³", "elastic_dipole_eV": {"HSE06": [-3.8, 3.4, 5.6, 0.0, 0.0, 0.0], "DD-r²SCAN": [-4.1, 3.1, 5.3, 0.0, 0.0, 0.0], "r²SCAN": [-4.1, 2.9, 5.0, 0.0, 0.0, 0.0]}, "relaxation_volume_Å3": {"HSE06": 4.1, "DD-r²SCAN": 3.2, "r²SCAN": 2.9}, "relaxation_volume_with_the_Fermi_level_at_the_conduction_band_Å3": {"HSE06": -12.5, "DD-r²SCAN": -12.8, "r²SCAN": -12.5}, "slopes_of_the_formation_energy": {"meV_per_%_of_biaxial_strain": {"(0 0 1)": {"HSE06": 57, "DD-r²SCAN": 61, "r²SCAN": 60}}, "meV_per_%_of_strain_under_uniaxial_stress": {"[1 0 0]": {"HSE06": 65, "DD-r²SCAN": 67, "r²SCAN": 65}, "[0 1 0]": {"HSE06": -9, "DD-r²SCAN": -7, "r²SCAN": -6}}}}], "levels": [{"transition": "(0/-1)", "notes": ["In r²SCAN it lies outside the gap."], "above_the_valence_band_eV": {"HSE06": 0.58, "DD-r²SCAN": 0.5, "r²SCAN": 0.35}, "growth_of_its_distance_from_the_valence_band_meV_per_GPa": {"HSE06": 14, "DD-r²SCAN": 12, "r²SCAN": 11}, "growth_of_its_distance_from_the_conduction_band_meV_per_GPa": {"HSE06": 90, "DD-r²SCAN": 87, "r²SCAN": 85}}], "agreement_of_the_methods": "Each of the defect's volumes and slopes has 3 methods. Of the 11 that aren't close to zero, they agree on every sign, and their range is a median 6% of the largest size. They agree on the order of the charges' volumes.", "series_in_HSE06": {"hydrostatic_pressure": {"volume_change_%": [-1.5, 0.0, 1.5], "pressure_GPa": [1.0, 0.0, -0.92], "band_gap_eV": [0.708, 0.608, 0.509], "charge_0": {"change_in_formation_energy_meV": [8, 0, -13], "mean_distance_from_Ga_to_its_2_nearest_Ga_Å": [2.409, 2.42, 2.432]}, "charge_-1": {"change_in_formation_energy_meV": [24, 0, -26], "mean_distance_from_Ga_to_its_2_nearest_Ga_Å": [2.399, 2.411, 2.423]}, "(0/-1)_above_the_valence_band_eV": [0.592, 0.576, 0.564], "notes": ["At +1.5%, (0/-1) lies in the conduction band, so the charge -1 isn't stable in the gap there, though the supercell holds it."]}, "biaxial_strain_on_(0 0 1)": {"strain_%": [-2.0, -1.0, 0.0, 1.0, 2.0], "stress_GPa": [-2.12, -1.02, 0.0, 0.96, 1.85], "volume_change_per_unit_strain": 1.05, "band_gap_eV": [0.675, 0.645, 0.608, 0.566, 0.484], "rise_of_the_valence_top_beyond_its_mean_slope_meV": [7, 2, 0, 1, 41], "what_spin–orbit_coupling_would_add_to_that_rise_meV": [1, 0, 0, 0, -10], "charge_0": {"change_in_formation_energy_meV": [-194, -90, 0, 75, 134], "mean_distance_from_Ga_to_its_2_nearest_Ga_Å": [2.404, 2.412, 2.42, 2.428, 2.438]}, "charge_-1": {"change_in_formation_energy_meV": [-138, -63, 0, 52, 57], "mean_distance_from_Ga_to_its_2_nearest_Ga_Å": [2.393, 2.402, 2.411, 2.421, 2.431]}, "(0/-1)_above_the_valence_band_eV": [0.633, 0.603, 0.576, 0.554, 0.499], "notes": ["At +2%, (0/-1) lies in the conduction band, so the charge -1 isn't stable in the gap there, though the supercell holds it."]}, "uniaxial_stress_along_[1 0 0]_unless_another_is_named": {"strain_%": [-1.0, 0.0, 1.0], "stress_GPa": [-0.99, 0.0, 0.95], "volume_change_per_unit_strain": 0.52, "band_gap_eV": [0.587, 0.608, 0.552], "rise_of_the_valence_top_beyond_its_mean_slope_meV": [39, 0, 36], "what_spin–orbit_coupling_would_add_to_that_rise_meV": [-29, 0, -25], "charge_0": {"direction": ["[1 0 0]", null, "[0 1 0]"], "change_in_formation_energy_meV": [-133, 0, -44], "mean_distance_from_Ga_to_its_2_nearest_Ga_Å": [2.421, 2.42, 2.43]}, "charge_-1": {"direction": ["[1 0 0]", null, "[0 1 0]"], "change_in_formation_energy_meV": [-108, 0, -45], "mean_distance_from_Ga_to_its_2_nearest_Ga_Å": [2.41, 2.411, 2.42]}, "(0/-1)_above_the_valence_band_eV": [0.601, 0.576, 0.576], "notes": ["At -1% and +1%, (0/-1) lies in the conduction band, so the charge -1 isn't stable in the gap there, though the supercell holds it."]}}, "run_times": ["HSE06 relaxation and search for lower states of the perfect supercell, in the DFT code (256 atoms): 104 s on one H200.", "HSE06 relaxation and search for lower states, in the DFT code, 2 runs (256 atoms): 112 to 171 s each on one H100.", "HSE06 relaxations and searches for lower states under strain of the perfect supercell, in the DFT code, 4 runs (256 atoms): 194 to 353 s each on one H200.", "HSE06 relaxations and searches for lower states under strain, in the DFT code, 2 runs (256 atoms): 783 to 871 s each on one H100.", "DD-r²SCAN relaxation and search for lower states of the perfect supercell, in the DFT code (256 atoms): 133 s on one H200.", "DD-r²SCAN relaxation and search for lower states, in the DFT code, 2 runs (256 atoms): 164 to 218 s each on one H100.", "r²SCAN relaxation and search for lower states of the perfect supercell, in the DFT code (256 atoms): 312 s on 32 vCPUs (AMD EPYC).", "r²SCAN relaxation and search for lower states, in the DFT code, 2 runs (256 atoms): 1,232 to 1,916 s each on 32 vCPUs (Intel Xeon)."]}